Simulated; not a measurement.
{"material": "Cmcm CrB(111) on P-1 Mg₂V₂O₇(001)", "family": "metals on semiconductors and insulators", "design": {"substrate": "Mg2V2O7", "film": "CrB", "fit": 1}, "method": "One abrupt interface between two stoichiometric slabs in vacuum, at 0 K, with the film strained to the substrate. Indices are on the axes of each space group's standard setting. Each crystal was relaxed beforehand in r²SCAN+rVV10 in VASP. The learned potential PET-MAD ranked its faces and endings, and with D3 chose the arrangement, and but for magnetic metals and some other magnets set the film's thinning and inner displacements and each slab's far face, which DFT holds as they are. r²SCAN+rVV10 in our DFT code (PAW, 480 eV, dipole correction) relaxed up to 6 Å on each side of the interface, and the same atoms of each slab alone, for up to three pairs of endings. The values are those of the pair with the highest work of separation less the cost of its two cuts, which is the potential's less what the bare slabs gain in DFT. Band edges are those of the unstrained bulk crystals in HSE06, plus any spin–orbit shift from r²SCAN in VASP, lined up by the atoms' potentials in each slab's middle, and followed to the interface along any field there.", "check_against_measurements": {"summary": "The barriers were compared with published measurements on 249 pairs, whatever face was measured and with a pair's two barriers related by its measured gap, and were 0.45 eV off for electrons and 0.53 for holes (root mean square), with the largest misses on wide gaps. Their differences between two substrates under one metal beat predicting none, though for electrons only narrowly without the gaps of over 5 eV, but those between two metals on one substrate didn't: they were 0.44 eV off against 0.38, though 70% of those measured at 0.2 eV or more had the right sign. The works were compared with those of 62 pairs, mostly from liquid drops on ceramics or glass and then raised by 28% (the median by which the solid metals' calculated surface energies exceed their liquids' measured surface tensions), and were 0.76 J/m² too high on average, most of all on nitrides, SiC and diamond, and their differences were worse than predicting none (1.04 against 0.54 J/m²). The dipole is unchecked. Where two metals' barriers were calculated to differ by 0.65 eV or more, the measured difference was typically a third of that, so a ranking of metals is the calculation's, and may not hold in real contacts. The 25 electron barriers that were calculated at 0.6 eV or less, with 1.5 eV or more for holes, were 0.5 eV too low on average. About a fifth of the library was added after this comparison: most of its magnets, ordered alloys and semimetals, every crystal of over 24 atoms, and those with Pr, Nd or a noble gas. Eleven electron barriers with those metals, seven of them Cr's, were then 0.77 eV off, or 0.43 without Cr on BN, which was 2.2 eV too low. Three more were stopped unfinished.", "properties": {"electron barrier": {"bar": "missed, with an error in a change of substrate of 0.63 eV, against a bar of 0.40 and 1.31 for predicting no change", "least_change_taken_as_resolved": "0.65 eV"}, "hole barrier": {"bar": "missed, with an error in a change of substrate of 0.80 eV, against a bar of 0.40 and 1.71 for predicting no change", "least_change_taken_as_resolved": "0.8 eV"}}, "failed": {"a barrier's change between two metals on one substrate": "an error of 0.44 eV, against a bar of 0.40 and 0.38 for predicting no change", "work of separation": "an error in a change of 1.04 J/m², against a bar of 0.45 and 0.54 for predicting no change"}}, "known_limit": "Against measurements of liquid metals on crystals with a gap, this method's works of separation did worse than predicting no change. They are those of ideal, clean faces, and can be many times the measured ones, above all on diamond, SiC and nitrides.", "warnings": ["Nothing tests how far the two crystals would react in time, or whether this interface could be grown. Other faces, endings or oxygen contents can give very different values."], "caution": "Some of these results are doubtful; see the notes after them.", "substrate": {"formula": "Mg2V2O7", "space_group": "P-1", "lattice_lengths_A": [4.923, 5.367, 10.513], "face": "(001)", "cells_in_the_ending": 1, "outer_planes_before_relaxing": "O₂, Mg at 0.4 Å, V at 0.9 Å, O₂ at 1.8 Å", "on_the_relaxed_bare_face": "each element's outermost atom lies at a depth of 0.0 Å for O, 0.6 Å for Mg and 1.0 Å for V", "hse06_gap_eV": 4.22, "r2scan_rvv10_gap_without_spin_orbit_coupling_eV": 3.02, "spin_orbit_coupling_included": false, "bare_ionisation_energy_eV": 8.21, "bare_electron_affinity_eV": 3.99}, "film": {"formula": "CrB", "space_group": "Cmcm", "lattice_lengths_A": [2.905, 7.79, 2.899], "face": "(111)", "cells_in_the_ending": 1, "outer_planes_before_relaxing": "CrB, CrB at 0.7 Å, CrB at 2.1 Å, CrB at 2.6 Å", "on_the_relaxed_bare_face": "each element's outermost atom lies at a depth of 0.0 Å for B and 0.4 Å for Cr", "note": "The lattice lengths are the unstrained crystal's, and the bare levels the strained film's.", "bare_work_function_eV": 5.13}, "fit": "5 cells of CrB(111) on 3 of Mg₂V₂O₇(001), with [11-2] along [100], in 78.4 Å² and 252 atoms; the film is strained by −2.2% and −3.0% in the plane and +1.1% along its normal", "values": {"electron_barrier_eV": 0.55, "hole_barrier_eV": 3.67, "work_of_separation_J_per_m2": 0.78, "shortest_distance_across_A": 2.03, "interface_dipole_eV": 0.6}, "standard_errors": {"electron_barrier_eV": 0.2, "hole_barrier_eV": 0.2, "interface_dipole_eV": 0.2}, "definitions": {"electron_barrier_eV": "The substrate's conduction edge less the Fermi level.", "hole_barrier_eV": "The Fermi level less the substrate's valence edge.", "work_of_separation_J_per_m2": "The energy to part the interface into two relaxed slabs, with the film still strained.", "shortest_distance_across_A": "The shortest distance between an atom of the substrate and one of the film.", "interface_dipole_eV": "How far joining raises the film's levels against the substrate's, from where a common vacuum level puts them.", "standard_errors": "Rough allowances for tied endings, a field in a slab, charge in r²SCAN's bands or a semimetal's gap on the k-mesh. They aren't statistical, and leave out the method's own error."}, "search": ["the learned potential PET-MAD, with D3's dispersion, relaxed 32 placings, and has a work of separation of 1.05 J/m² for this one", "Mg₂V₂O₇ ends, before relaxing and in one cell of its face, in O₂, Mg at 0.4 Å, V at 0.9 Å, O₂ at 1.8 Å", "CrB ends, before relaxing and in one cell of its face, in CrB, CrB at 0.7 Å, CrB at 2.1 Å, CrB at 2.6 Å"], "other_endings": [], "bonding": "shortest distance across 2.03 Å (Cr–O, the film's atom first); contacts within 1.17 times their covalent radii and 0.7 Å of both atoms' shortest: Cr–O 6.4 per nm² at 2.03–2.26 Å, Cr–Mg 2.6 per nm² at 2.76–2.83 Å", "structure": {"cell_A": [[4.923, 0.0, 0.0], [-2.353, 15.928, 0.0], [0.0, 0.0, 44.8]], "symbols": "O O Mg V O O O V Mg O O O O Mg V O O O V Mg O O O O Mg V O O O V Mg O O O O Mg V O O O V Mg O O O O Mg V O O O V Mg O O O O Mg V O O O V Mg O O O O Mg V O O O V Mg O O O O Mg V O O O V Mg O O O O Mg V O O O V Mg O O O O Mg V O O O V Mg O O O O Mg V O O O V Mg O O O O Mg V O O O V Mg O O B Cr Cr B B Cr Cr B B Cr Cr B B Cr Cr B B Cr Cr B B Cr Cr B B Cr Cr B B Cr Cr B B Cr Cr B B Cr Cr B B Cr Cr B B Cr Cr B B Cr Cr B B Cr Cr B B Cr Cr B B Cr Cr B B Cr Cr B B Cr Cr B B Cr Cr B B Cr Cr B B Cr Cr B B Cr Cr B B Cr Cr B B Cr Cr B B Cr Cr B B Cr Cr B B Cr Cr B B Cr Cr B B Cr Cr B B Cr Cr B", "substrate_atoms": 132, "positions_from_the_learned_potential_A": [[2.64, 3.11, 6.53], [0.97, 0.85, 6.8], [4.03, 4.48, 7.11], [1.55, 2.27, 7.49], [0.28, 3.26, 8.07], [2.88, 5.15, 8.48], [2.24, 2.03, 9.16], [3.2, 0.67, 9.81], [0.74, 3.04, 10.3], [4.59, 1.28, 10.58], [1.48, 4.9, 10.74], [4.18, 3.85, 11.57], [1.91, 2.14, 11.82], [0.84, 0.38, 12.03], [3.27, 2.86, 12.59], [4.32, 1.56, 13.29], [2.77, 3.76, 13.87], [0.38, 5.25, 14.04], [0.09, 1.02, 14.84], [1.56, 4.24, 15.35], [0.87, 2.35, 15.52], [3.58, 0.57, 15.77], [0.24, 5.25, 16.61], [2.94, 3.48, 16.86], [2.25, 1.58, 17.03], [3.73, 4.8, 17.54], [3.43, 0.57, 18.34], [1.05, 2.06, 18.52], [-0.5, 4.26, 19.1], [0.55, 2.97, 19.79], [3.76, 0.13, 20.35], [1.9, 3.68, 20.55], [4.55, 1.95, 20.83], [2.3, 0.91, 21.69], [4.11, 4.55, 21.82], [3.09, 2.75, 22.01], [0.64, 5.14, 22.49], [1.57, 3.71, 23.13], [0.93, 0.69, 24.05], [3.52, 2.48, 24.26], [2.31, 3.58, 24.74], [-0.2, 1.46, 25.45], [2.93, 5.03, 25.21], [1.1, 3.01, 25.85], [1.85, 8.42, 6.53], [0.19, 6.16, 6.8], [3.25, 9.79, 7.11], [0.77, 7.58, 7.49], [-0.5, 8.57, 8.07], [2.09, 10.46, 8.48], [1.45, 7.34, 9.16], [2.42, 5.98, 9.81], [-0.05, 8.35, 10.3], [3.81, 6.59, 10.58], [0.69, 10.21, 10.74], [3.4, 9.16, 11.57], [1.13, 7.45, 11.82], [0.06, 5.69, 12.03], [2.48, 8.16, 12.59], [3.53, 6.87, 13.29], [1.98, 9.07, 13.87], [-0.4, 10.56, 14.04], [-0.7, 6.33, 14.84], [0.78, 9.55, 15.35], [0.09, 7.65, 15.52], [2.79, 5.88, 15.77], [-0.55, 10.56, 16.61], [2.16, 8.79, 16.86], [1.47, 6.89, 17.03], [2.94, 10.11, 17.54], [2.65, 5.88, 18.34], [0.26, 7.37, 18.52], [-1.29, 9.57, 19.1], [-0.23, 8.27, 19.79], [2.97, 5.44, 20.35], [1.11, 9.0, 20.59], [3.78, 7.28, 20.82], [1.54, 6.24, 21.56], [3.39, 9.86, 21.85], [2.31, 8.09, 22.0], [-0.18, 10.4, 22.73], [0.83, 8.98, 23.35], [0.32, 5.97, 23.85], [3.09, 7.97, 24.23], [1.68, 8.66, 24.89], [-0.81, 6.6, 25.26], [1.89, 10.14, 25.74], [0.92, 7.55, 25.94], [1.07, 13.73, 6.53], [-0.6, 11.47, 6.8], [2.46, 15.1, 7.11], [-0.02, 12.89, 7.49], [-1.29, 13.88, 8.07], [1.31, 15.77, 8.48], [0.67, 12.65, 9.16], [1.63, 11.29, 9.81], [-0.83, 13.66, 10.3], [3.02, 11.9, 10.58], [-0.09, 15.52, 10.74], [2.62, 14.47, 11.57], [0.34, 12.76, 11.82], [-0.73, 11.0, 12.03], [1.7, 13.47, 12.59], [2.75, 12.18, 13.29], [1.2, 14.38, 13.87], [-1.18, 15.87, 14.04], [-1.48, 11.64, 14.84], [-0.01, 14.86, 15.35], [-0.69, 12.96, 15.52], [2.01, 11.19, 15.77], [-1.33, 15.86, 16.61], [1.37, 14.09, 16.86], [0.68, 12.2, 17.03], [2.16, 15.42, 17.54], [1.86, 11.19, 18.34], [-0.52, 12.68, 18.52], [-2.07, 14.88, 19.1], [-1.02, 13.58, 19.79], [2.19, 10.75, 20.35], [0.34, 14.27, 20.58], [2.95, 12.6, 20.82], [0.78, 11.5, 21.86], [2.55, 15.18, 21.9], [1.48, 13.41, 22.06], [-1.0, 15.82, 22.68], [0.05, 14.48, 23.29], [-0.73, 11.14, 24.09], [1.87, 13.13, 24.5], [0.65, 14.21, 24.96], [3.0, 11.83, 25.48], [1.22, 15.6, 25.8], [-0.58, 13.4, 25.85], [0.67, 5.37, 38.27], [2.29, 4.13, 37.95], [-0.23, 3.44, 37.63], [1.49, 2.23, 37.76], [1.43, 3.39, 36.27], [0.67, 5.37, 36.08], [0.61, 1.51, 35.72], [-0.14, 3.47, 35.54], [-0.18, 4.7, 34.27], [1.5, 3.46, 34.12], [3.92, 2.8, 33.71], [0.68, 1.56, 33.55], [0.64, 2.8, 32.28], [-0.12, 4.75, 32.13], [2.3, 4.08, 31.7], [3.98, 2.85, 31.54], [3.93, 4.08, 30.27], [0.69, 2.84, 30.12], [0.7, 5.36, 29.74], [2.35, 4.13, 29.54], [-0.19, 2.12, 28.15], [3.98, 4.11, 28.19], [1.49, 3.39, 27.73], [0.62, 5.37, 27.59], [-1.73, 14.93, 38.27], [-0.11, 13.69, 37.95], [2.3, 13.0, 37.63], [-0.91, 11.79, 37.76], [-0.97, 12.95, 36.27], [-1.72, 14.93, 36.08], [3.14, 11.07, 35.72], [2.39, 13.03, 35.54], [2.34, 14.25, 34.27], [-0.9, 13.02, 34.12], [1.53, 12.36, 33.71], [3.21, 11.12, 33.55], [-1.76, 12.35, 32.28], [2.4, 14.3, 32.13], [-0.09, 13.64, 31.71], [1.59, 12.41, 31.56], [1.55, 13.63, 30.3], [-1.69, 12.4, 30.15], [-1.71, 14.91, 29.76], [-0.03, 13.69, 29.57], [2.43, 11.76, 28.07], [1.67, 13.69, 28.24], [-0.8, 13.03, 27.78], [-1.65, 14.98, 27.63], [3.11, 2.18, 38.27], [4.73, 0.94, 37.95], [2.21, 0.26, 37.63], [1.58, 14.97, 37.76], [3.87, 0.2, 36.27], [3.11, 2.19, 36.08], [0.7, 14.26, 35.72], [2.3, 0.29, 35.54], [2.26, 1.51, 34.27], [3.94, 0.28, 34.12], [-0.91, 15.54, 33.71], [0.77, 14.31, 33.55], [0.72, 15.54, 32.28], [2.32, 1.56, 32.13], [4.74, 0.9, 31.71], [-0.85, 15.6, 31.56], [1.45, 0.89, 30.3], [0.79, 15.59, 30.14], [3.12, 2.17, 29.72], [-0.12, 0.95, 29.57], [-0.08, 14.91, 28.22], [1.53, 0.92, 28.24], [3.94, 0.2, 27.78], [3.15, 2.16, 27.55], [3.15, 8.55, 38.27], [-0.15, 7.31, 37.95], [2.25, 6.63, 37.63], [3.97, 5.42, 37.76], [3.91, 6.58, 36.27], [3.16, 8.56, 36.08], [3.1, 4.7, 35.72], [2.34, 6.66, 35.54], [2.3, 7.88, 34.27], [-0.94, 6.65, 34.12], [1.48, 5.99, 33.71], [3.16, 4.75, 33.55], [3.12, 5.98, 32.28], [2.36, 7.93, 32.13], [-0.14, 7.27, 31.7], [1.55, 6.04, 31.55], [1.52, 7.27, 30.27], [3.17, 6.03, 30.1], [3.16, 8.57, 29.74], [-0.03, 7.36, 29.57], [2.25, 5.3, 28.07], [1.57, 7.3, 28.01], [3.94, 6.6, 28.0], [3.25, 8.54, 27.59], [0.71, 11.74, 38.27], [2.33, 10.5, 37.95], [-0.18, 9.82, 37.63], [1.53, 8.6, 37.76], [1.47, 9.76, 36.27], [0.72, 11.74, 36.08], [0.66, 7.88, 35.72], [-0.1, 9.84, 35.54], [-0.14, 11.07, 34.27], [1.54, 9.83, 34.12], [-0.96, 9.17, 33.71], [0.72, 7.94, 33.55], [0.68, 9.17, 32.28], [-0.08, 11.12, 32.13], [2.35, 10.46, 31.71], [-0.9, 9.22, 31.55], [-0.94, 10.45, 30.29], [0.76, 9.23, 30.14], [0.74, 11.73, 29.74], [2.42, 10.53, 29.53], [-0.12, 8.55, 28.19], [-0.81, 10.52, 28.22], [1.63, 9.85, 27.75], [0.79, 11.78, 27.6]], "relaxed_positions_A": [[2.64, 3.11, 6.53], [0.97, 0.85, 6.8], [4.03, 4.48, 7.11], [1.55, 2.27, 7.49], [0.28, 3.26, 8.07], [2.88, 5.15, 8.48], [2.24, 2.03, 9.16], [3.2, 0.67, 9.81], [0.74, 3.04, 10.3], [4.59, 1.28, 10.58], [1.48, 4.9, 10.74], [4.18, 3.85, 11.57], [1.91, 2.14, 11.82], [0.84, 0.38, 12.03], [3.27, 2.86, 12.59], [4.32, 1.56, 13.29], [2.77, 3.76, 13.87], [0.38, 5.25, 14.04], [0.09, 1.02, 14.84], [1.56, 4.24, 15.35], [0.87, 2.35, 15.52], [3.58, 0.57, 15.77], [0.24, 5.25, 16.61], [2.94, 3.48, 16.86], [2.25, 1.58, 17.03], [3.73, 4.8, 17.54], [3.43, 0.57, 18.34], [1.05, 2.06, 18.52], [-0.5, 4.26, 19.1], [0.55, 2.97, 19.79], [3.76, 0.13, 20.35], [1.91, 3.67, 20.53], [4.55, 1.95, 20.82], [2.31, 0.92, 21.66], [4.12, 4.54, 21.78], [3.1, 2.75, 22.04], [0.63, 5.15, 22.49], [1.54, 3.72, 23.09], [0.91, 0.73, 24.01], [3.51, 2.51, 24.21], [2.29, 3.6, 24.72], [-0.22, 1.49, 25.4], [2.87, 5.08, 25.13], [1.07, 3.07, 25.81], [1.85, 8.42, 6.53], [0.19, 6.16, 6.8], [3.25, 9.79, 7.11], [0.77, 7.58, 7.49], [-0.5, 8.57, 8.07], [2.09, 10.46, 8.48], [1.45, 7.34, 9.16], [2.42, 5.98, 9.81], [-0.05, 8.35, 10.3], [3.81, 6.59, 10.58], [0.69, 10.21, 10.74], [3.4, 9.16, 11.57], [1.13, 7.45, 11.82], [0.06, 5.69, 12.03], [2.48, 8.16, 12.59], [3.53, 6.87, 13.29], [1.98, 9.07, 13.87], [-0.4, 10.56, 14.04], [-0.7, 6.33, 14.84], [0.78, 9.55, 15.35], [0.09, 7.65, 15.52], [2.79, 5.88, 15.77], [-0.55, 10.56, 16.61], [2.16, 8.79, 16.86], [1.47, 6.89, 17.03], [2.94, 10.11, 17.54], [2.65, 5.88, 18.34], [0.26, 7.37, 18.52], [-1.29, 9.57, 19.1], [-0.23, 8.27, 19.79], [2.97, 5.44, 20.35], [1.12, 8.99, 20.56], [3.78, 7.27, 20.81], [1.55, 6.24, 21.55], [3.4, 9.85, 21.8], [2.32, 8.09, 22.02], [-0.19, 10.4, 22.71], [0.81, 8.99, 23.3], [0.26, 5.99, 23.83], [3.06, 7.98, 24.17], [1.66, 8.67, 24.85], [-0.84, 6.63, 25.26], [1.88, 10.13, 25.7], [0.91, 7.56, 25.88], [1.07, 13.73, 6.53], [-0.6, 11.47, 6.8], [2.46, 15.1, 7.11], [-0.02, 12.89, 7.49], [-1.29, 13.88, 8.07], [1.31, 15.77, 8.48], [0.67, 12.65, 9.16], [1.63, 11.29, 9.81], [-0.83, 13.66, 10.3], [3.02, 11.9, 10.58], [-0.09, 15.52, 10.74], [2.62, 14.47, 11.57], [0.34, 12.76, 11.82], [-0.73, 11.0, 12.03], [1.7, 13.47, 12.59], [2.75, 12.18, 13.29], [1.2, 14.38, 13.87], [-1.18, 15.87, 14.04], [-1.48, 11.64, 14.84], [-0.01, 14.86, 15.35], [-0.69, 12.96, 15.52], [2.01, 11.19, 15.77], [-1.33, 15.86, 16.61], [1.37, 14.09, 16.86], [0.68, 12.2, 17.03], [2.16, 15.42, 17.54], [1.86, 11.19, 18.34], [-0.52, 12.68, 18.52], [-2.07, 14.88, 19.1], [-1.02, 13.58, 19.79], [2.19, 10.75, 20.35], [0.34, 14.26, 20.58], [2.95, 12.6, 20.81], [0.79, 11.5, 21.84], [2.56, 15.17, 21.87], [1.49, 13.41, 22.12], [-1.0, 15.84, 22.65], [0.03, 14.5, 23.28], [-0.75, 11.14, 24.06], [1.85, 13.14, 24.42], [0.63, 14.22, 24.95], [2.97, 11.85, 25.43], [1.2, 15.65, 25.73], [-0.6, 13.4, 25.81], [0.67, 5.38, 38.31], [2.29, 4.14, 37.99], [-0.23, 3.45, 37.67], [1.49, 2.24, 37.8], [1.43, 3.4, 36.31], [0.68, 5.38, 36.13], [0.62, 1.52, 35.76], [-0.14, 3.48, 35.58], [-0.18, 4.7, 34.32], [1.5, 3.47, 34.16], [3.93, 2.81, 33.75], [0.68, 1.57, 33.59], [0.64, 2.8, 32.33], [-0.12, 4.75, 32.17], [2.3, 4.1, 31.71], [3.99, 2.87, 31.58], [3.93, 4.09, 30.31], [0.69, 2.85, 30.12], [0.7, 5.37, 29.77], [2.35, 4.16, 29.55], [-0.19, 2.11, 28.11], [3.97, 4.09, 28.2], [1.48, 3.39, 27.79], [0.62, 5.38, 27.58], [-1.72, 14.93, 38.31], [-0.11, 13.69, 37.99], [2.3, 13.01, 37.67], [-0.9, 11.79, 37.8], [-0.96, 12.95, 36.31], [-1.72, 14.94, 36.13], [3.14, 11.08, 35.76], [2.39, 13.04, 35.58], [2.35, 14.26, 34.32], [-0.89, 13.03, 34.16], [1.53, 12.36, 33.75], [3.21, 11.13, 33.59], [-1.76, 12.36, 32.33], [2.41, 14.31, 32.17], [-0.09, 13.66, 31.74], [1.59, 12.41, 31.59], [1.55, 13.64, 30.33], [-1.69, 12.41, 30.17], [-1.7, 14.91, 29.79], [-0.02, 13.7, 29.58], [2.43, 11.75, 28.06], [1.67, 13.66, 28.27], [-0.81, 13.02, 27.8], [-1.66, 14.98, 27.63], [3.11, 2.19, 38.31], [4.73, 0.95, 37.99], [2.21, 0.27, 37.67], [1.58, 14.98, 37.8], [3.87, 0.21, 36.31], [3.12, 2.2, 36.13], [0.7, 14.26, 35.76], [2.3, 0.29, 35.58], [2.26, 1.52, 34.32], [3.94, 0.28, 34.16], [-0.91, 15.55, 33.75], [0.77, 14.31, 33.59], [0.73, 15.54, 32.33], [2.32, 1.57, 32.17], [4.74, 0.92, 31.73], [-0.85, 15.61, 31.59], [1.45, 0.91, 30.32], [0.79, 15.59, 30.15], [3.12, 2.18, 29.75], [-0.13, 0.96, 29.57], [-0.07, 14.9, 28.22], [1.52, 0.9, 28.24], [3.94, 0.19, 27.79], [3.13, 2.18, 27.57], [3.15, 8.56, 38.31], [-0.15, 7.32, 37.99], [2.26, 6.64, 37.67], [3.97, 5.42, 37.8], [3.91, 6.58, 36.31], [3.16, 8.57, 36.13], [3.1, 4.71, 35.76], [2.35, 6.67, 35.58], [2.3, 7.89, 34.32], [-0.94, 6.66, 34.16], [1.49, 5.99, 33.75], [3.17, 4.76, 33.59], [3.12, 5.99, 32.33], [2.36, 7.94, 32.17], [-0.13, 7.28, 31.71], [1.55, 6.05, 31.58], [1.53, 7.28, 30.3], [3.19, 6.04, 30.12], [3.17, 8.57, 29.76], [-0.02, 7.37, 29.58], [2.26, 5.3, 28.01], [1.55, 7.28, 28.03], [3.93, 6.59, 28.02], [3.24, 8.54, 27.59], [0.71, 11.75, 38.31], [2.33, 10.51, 37.99], [-0.18, 9.82, 37.67], [1.53, 8.61, 37.8], [1.48, 9.77, 36.31], [0.72, 11.75, 36.13], [0.66, 7.89, 35.76], [-0.09, 9.85, 35.58], [-0.14, 11.07, 34.32], [1.55, 9.84, 34.16], [-0.95, 9.18, 33.75], [0.73, 7.94, 33.59], [0.68, 9.17, 32.33], [-0.08, 11.12, 32.17], [2.35, 10.47, 31.73], [-0.89, 9.23, 31.58], [-0.92, 10.46, 30.32], [0.77, 9.23, 30.15], [0.76, 11.73, 29.76], [2.44, 10.54, 29.55], [-0.12, 8.54, 28.18], [-0.81, 10.5, 28.22], [1.62, 9.86, 27.8], [0.79, 11.78, 27.61]], "largest_force_eV_per_A": 0.046}, "notes_on_the_results": {"warnings": ["The Fermi level has reached r²SCAN's own conduction band, whose carriers hold it back, so the barriers are less sure. The edges are read just behind the relaxed atoms."]}, "run_times": ["structure search with the learned potential PET-MAD and D3 (252 atoms): 775 s on 16 vCPUs (AMD EPYC).", "r²SCAN+rVV10 potentials and edges of a bulk crystal in our DFT code (22 atoms): 8 s on 16 vCPUs (AMD EPYC).", "HSE06 band edges of a bulk crystal in our DFT code (22 atoms): 21 s on 16 vCPUs (Intel Xeon).", "r²SCAN+rVV10 relaxation of a slab in our DFT code, 3 runs (120 to 252 atoms): 195 to 1,088 s each on 16 vCPUs (Intel Xeon).", "r²SCAN+rVV10 single point of a slab in our DFT code, 3 runs (120 to 252 atoms): 145 to 1,014 s each on 16 vCPUs (Intel Xeon)."]}